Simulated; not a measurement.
{"material": "P4₂/mnm PbO₂(100) on Pnma SrZrO₃(001)", "family": "junctions of semiconductors and insulators", "design": {"substrate": "SrZrO3", "film": "PbO2", "fit": 1}, "method": "Our DFT code. r²SCAN+rVV10 with PAW at 480 eV and a dipole correction, on two stoichiometric slabs that meet at one interface, in vacuum. A metal's slab is about 12 Å thick, and another's about 18 to 22 Å, or less in the densest crystals. The learned potential PET-MAD, with D3, thins the strained film, relaxes each slab's far face, and searches the placings of a few stored endings. It moves a magnetic metal, and some other magnets, only as a whole, and those thin as a usual metal does. For up to three pairs of endings, DFT then relaxes up to 6 Å on each side of the interface, with the rest of the film rigid, and the same atoms of each slab alone. The values are those of the pair with the highest work of separation less the cost of its two cuts, which is the potential's less what the bare slabs gain in DFT. Band edges are the unstrained bulk crystals' in HSE06, plus spin–orbit shifts from r²SCAN in VASP where an element is as heavy as Cu (in a magnet, only with Se, Br, Te or I). They are lined up by the atoms' potentials in each slab's middle, and followed to the interface along any field there. Where a metal's carriers enter r²SCAN's own bands, they are read just behind the relaxed atoms. The crystals were relaxed once beforehand in VASP's r²SCAN+rVV10, and PET-MAD ranked their faces.", "check_against_measurements": {"summary": "The valence offsets were compared with published measurements on 103 pairs, whatever face was measured, and the conduction offsets on 40, many of them derived from measured gaps. They were 0.91 and 0.93 eV off (root mean square). Half of the valence offsets were within 0.38 eV, but 19 missed by over 1 eV, and the worst by 3.9 eV. Sorted afterwards, those with a face that is said to be made neutral by a partly filled plane, or with a warning of a field, did no better than predicting no change, and those with a gap of over 6 eV were about 1.2 eV off. The work and the dipole are unchecked. About a fifth of the library was added after this comparison: most of its magnets, ordered alloys and semimetals, every crystal of over 24 atoms, and those with Pr, Nd or a noble gas.", "properties": {"valence offset": {"bar": "missed, with a mean error in a change of 0.92 eV, against a bar of 0.35 and 1.76 for predicting no change", "least_change_taken_as_resolved": "0.95 eV"}, "conduction offset": {"bar": "missed, with a mean error in a change of 0.70 eV, against a bar of 0.35 and 1.42 for predicting no change", "least_change_taken_as_resolved": "0.95 eV"}}}, "no_result": "PbO₂ has no gap in HSE06 with spin–orbit coupling.", "run_times": ["r²SCAN+rVV10 potentials and edges of a bulk crystal in our DFT code, 2 runs (6 to 20 atoms): 7 to 19 s each on 16 vCPUs (AMD EPYC, Intel Xeon).", "HSE06 band edges of a bulk crystal in our DFT code (20 atoms): 8 s on 60 vCPUs (AMD EPYC).", "HSE06 band edges of a bulk crystal in our DFT code (6 atoms): 9 s on 16 vCPUs (AMD EPYC).", "structure search with the learned potential PET-MAD and D3 (151 atoms): 418 s on 16 vCPUs (AMD EPYC)."]}